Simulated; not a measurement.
{"property": "wetting of a surface by a metal: the energies of its first pseudomorphic layers", "metal": "Zn", "substrate": "Au(111)", "series": ["Whole layers on Au(111), by the metal", "Whole layers of Zn, by the substrate"], "slab": "The slab was cut from the bulk crystal, and its lowest 2 atoms are held. Its cell has 8 atoms.", "method": "Plane-wave PAW DFT, with a dipole correction, a 17×17 k-mesh and 0.15 eV of Gaussian smearing, from which the energies are extrapolated to none. r²SCAN+rVV10 (cutoff 450 eV) chose the structures. PBEsol (420 eV), rev-vdW-DF2 (420 eV) and RPBE (420 eV) relaxed those again wherever they give a value, with no wider search. Each of these has its own lattice constant. In the DFT code each final energy had a search for lower electronic states with collinear spins, which doesn't try every magnetic order. There is no spin–orbit, zero-point or thermal term, and no vibrations were calculated. The free atom is in each method's lowest state, which needn't be the real atom's.", "search": "Each layer has one atom in the face's smallest cell. It was relaxed from each deep hollow of the best stack so far. The stacks of two and three were also built whole on the clean slab, with each layer in either of its two deepest places, and relaxed. Each method then relaxed the best again from a shifted start with no symmetry, while the other places may be saddles. The buried layer began as the first, with its atom and the substrate's top one swapped. The face's smallest cell allows nothing with a longer period, such as a slightly denser or looser layer, a dislocation, a ripple, or an alloy or antiferromagnetic order within a layer, any of which could lie lower. The clean face is unreconstructed too, which favours wetting where the real one reconstructs.", "definitions": "A layer's energy is the best stack's with it less the best without it, for each atom, over the unstrained bulk metal. If the first is negative, a whole layer is lower than large islands on this bare surface, so the metal wets it in equilibrium. If it's positive, this pseudomorphic layer alone doesn't wet.", "known_errors": "This method missed our own mark against measurements. In r²SCAN+rVV10 the first layer's sign gave the observed growth in 29 of 35 pairs, and wrongly said 'wets' in 1 and 'does not wet' in 5, while guessing that metals alone are wetted gets 29. Most of the latter misses are cobalt's. Real growth needn't be in equilibrium, and no nitride or carbide was among those pairs. On twelve of their own faces, metals' layers, which should be zero, were within 0.04 eV of it (about 1% of their cohesive energies). The smallest cell can hold a layer that isn't stable. ", "layers'_energies_over_the_bulk_metal_eV": {"layer 1": {"r²SCAN+rVV10": -0.08, "PBEsol": -0.08, "rev-vdW-DF2": -0.12, "RPBE": -0.05}, "layer 2": {"r²SCAN+rVV10": -0.03, "PBEsol": -0.03, "rev-vdW-DF2": -0.02, "RPBE": -0.03}, "layer 3": {"r²SCAN+rVV10": -0.01, "PBEsol": -0.02, "rev-vdW-DF2": -0.02, "RPBE": -0.02}}, "agreement_on_the_sign": {"layer 1": "all 4 methods agree", "layer 2": "too close to tell, as a value is within 0.04 eV of zero", "layer 3": "too close to tell, as a value is within 0.04 eV of zero"}, "first_layer's_change_of_the_surface_energy_J_per_m2": {"r²SCAN+rVV10": -0.17, "PBEsol": -0.18, "rev-vdW-DF2": -0.26, "RPBE": -0.11}, "first_layer's_binding_against_free_atoms_eV": {"r²SCAN+rVV10": 1.76, "PBEsol": 1.66, "rev-vdW-DF2": 1.22, "RPBE": 0.79}, "first_layer_buried_under_the_substrate's_top_layer_over_lying_on_it_eV": {"r²SCAN+rVV10": -0.28, "PBEsol": -0.3, "rev-vdW-DF2": -0.24, "RPBE": -0.31}, "free_atom's_unpaired_electrons": {"r²SCAN+rVV10": 0.0, "PBEsol": 0.0, "rev-vdW-DF2": 0.0, "RPBE": 0.0}, "bulk_metal_cohesive_energy_eV": {"r²SCAN+rVV10": 1.69, "PBEsol": 1.58, "rev-vdW-DF2": 1.1, "RPBE": 0.74}, "in_r²SCAN+rVV10": {"surface_cell_ang": [[2.9, 0.0], [1.45, 2.511]], "bulk_metal": "hcp, with a = 2.594 Å and c = 4.880 Å", "principal_strains_of_the_layers_percent": {"against its own hcp (0001)": [11.8, 11.8], "against fcc (111) at the same volume per atom": [6.6, 6.6]}, "clean_slab": {"work_function_eV": 5.26}, "with 1 layer": {"neighbours_beneath_from_the_first_layer_up": ["3 Au at 2.76 Å, and straight above Au at a depth of 4.61 Å"], "top_layer's_other_places_over_this_one_eV": {"3 Au at 2.75 Å, and straight above Au at a depth of 6.99 Å": 0.0}, "bader_charges_from_the_first_layer_up_e": [0.21], "Hirshfeld_moments_from_the_first_layer_up_muB": [0.0], "work_function_eV": 4.71, "atoms_ang": ["Au 1.450 0.837 2.000", "Au 2.900 1.674 4.368", "Au -0.003 -0.001 6.731", "Au 1.444 0.835 9.112", "Au 2.890 1.671 11.487", "Au -0.012 -0.004 13.868", "Au 1.436 0.832 16.247", "Au 2.885 1.669 18.670", "Zn 5.784 3.343 20.862"]}, "with 2 layers": {"neighbours_beneath_from_the_first_layer_up": ["3 Au at 2.68 Å, and straight above Au at a depth of 4.50 Å", "3 Zn at 2.66 Å, and straight above Au at a depth of 4.17 Å"], "top_layer's_other_places_over_this_one_eV": {"3 Zn at 2.68 Å, and straight above Au at a depth of 8.98 Å": 0.03}, "bader_charges_from_the_first_layer_up_e": [0.25, 0.0], "Hirshfeld_moments_from_the_first_layer_up_muB": [0.0, 0.0], "work_function_eV": 4.61, "atoms_ang": ["Au 1.450 0.837 2.000", "Au 2.900 1.674 4.368", "Au -0.008 0.000 6.730", "Au 1.434 0.838 9.103", "Au 2.876 1.675 11.474", "Au -0.029 0.002 13.845", "Au 1.417 0.839 16.216", "Au 2.864 1.677 18.618", "Zn 5.764 3.351 20.716", "Zn 7.213 4.188 22.789"]}, "with 3 layers": {"neighbours_beneath_from_the_first_layer_up": ["3 Au at 2.68 Å, and straight above Au at a depth of 4.51 Å", "3 Zn at 2.64 Å, and straight above Au at a depth of 4.14 Å", "3 Zn at 2.69 Å, and straight above Zn at a depth of 4.15 Å"], "top_layer's_other_places_over_this_one_eV": {"3 Zn at 2.71 Å, and straight above Au at a depth of 11.07 Å": 0.02}, "bader_charges_from_the_first_layer_up_e": [0.26, -0.02, 0.01], "Hirshfeld_moments_from_the_first_layer_up_muB": [0.0, 0.0, 0.0], "work_function_eV": 4.54, "atoms_ang": ["Au 1.450 0.837 2.000", "Au 2.900 1.674 4.368", "Au 0.010 -0.001 6.729", "Au 1.470 0.835 9.098", "Au 2.928 1.671 11.469", "Au 0.034 -0.004 13.838", "Au 1.489 0.833 16.212", "Au 2.941 1.670 18.626", "Zn 5.840 3.344 20.721", "Zn 7.290 4.181 22.767", "Zn 10.190 5.855 24.873"]}, "with the buried layer": {"top_atoms_ang": ["Au 0.000 0.001 13.856", "Au 1.450 0.838 16.268", "Zn 2.900 1.676 18.328", "Au 4.349 2.512 20.404"]}}, "run_times": ["r²SCAN+rVV10 relaxation of a bulk metal in the DFT code, 2 runs (1 to 2 atoms): 8 to 10 s each on 8 vCPUs (AMD EPYC).", "r²SCAN+rVV10 relaxation of a clean slab (8 atoms): 70 s on 16 vCPUs (AMD EPYC).", "r²SCAN+rVV10 relaxation of whole layers, with the search for lower states, in the DFT code, 20 runs (9 to 11 atoms): 146 to 1,183 s each on 8 vCPUs (AMD EPYC, AMD EPYC 9755, Intel Xeon).", "r²SCAN+rVV10 relaxation of whole layers from a shifted start, with no symmetry, in the DFT code, 7 runs (9 to 11 atoms): 62 to 360 s each on 8 vCPUs (AMD EPYC, Intel Xeon).", "PBEsol relaxation of a bulk metal in the DFT code, 2 runs (1 to 2 atoms): 7 to 8 s each on 8 vCPUs (AMD EPYC).", "PBEsol relaxation of a clean slab (8 atoms): 6 s on 16 vCPUs (AMD EPYC).", "PBEsol relaxation of whole layers, with the search for lower states, in the DFT code, 4 runs (9 to 11 atoms): 97 to 187 s each on 8 vCPUs (AMD EPYC).", "PBEsol relaxation of whole layers from a shifted start, with no symmetry, in the DFT code, 4 runs (9 to 11 atoms): 39 to 96 s each on 8 vCPUs (AMD EPYC).", "rev-vdW-DF2 relaxation of a bulk metal in the DFT code, 2 runs (1 to 2 atoms): 7 to 12 s each on 8 vCPUs (AMD EPYC).", "rev-vdW-DF2 relaxation of a clean slab (8 atoms): 6 s on 16 vCPUs (AMD EPYC).", "rev-vdW-DF2 relaxation of whole layers, with the search for lower states, in the DFT code, 4 runs (9 to 11 atoms): 124 to 188 s each on 8 vCPUs (AMD EPYC).", "rev-vdW-DF2 relaxation of whole layers from a shifted start, with no symmetry, in the DFT code, 4 runs (9 to 11 atoms): 67 to 116 s each on 8 vCPUs (AMD EPYC).", "RPBE relaxation of a bulk metal in the DFT code, 2 runs (1 to 2 atoms): 7 to 8 s each on 8 vCPUs (AMD EPYC).", "RPBE relaxation of a clean slab (8 atoms): 7 s on 16 vCPUs (AMD EPYC).", "RPBE relaxation of whole layers, with the search for lower states, in the DFT code, 4 runs (9 to 11 atoms): 79 to 194 s each on 8 vCPUs (AMD EPYC).", "RPBE relaxation of whole layers from a shifted start, with no symmetry, in the DFT code, 4 runs (9 to 11 atoms): 42 to 111 s each on 8 vCPUs (AMD EPYC).", "r²SCAN+rVV10 single point of a clean slab, with the search for lower states, in the DFT code (8 atoms): 63 s on 16 vCPUs (AMD EPYC).", "r²SCAN+rVV10 states of a free atom in the DFT code (1 atoms): 23 s on 8 vCPUs (AMD EPYC).", "PBEsol single point of a clean slab, with the search for lower states, in the DFT code (8 atoms): 35 s on 16 vCPUs (AMD EPYC).", "PBEsol states of a free atom in the DFT code (1 atoms): 11 s on 8 vCPUs (AMD EPYC).", "rev-vdW-DF2 single point of a clean slab, with the search for lower states, in the DFT code (8 atoms): 36 s on 16 vCPUs (AMD EPYC).", "rev-vdW-DF2 states of a free atom in the DFT code (1 atoms): 14 s on 8 vCPUs (AMD EPYC).", "RPBE single point of a clean slab, with the search for lower states, in the DFT code (8 atoms): 32 s on 16 vCPUs (AMD EPYC).", "RPBE states of a free atom in the DFT code (1 atoms): 7 s on 8 vCPUs (AMD EPYC)."]}